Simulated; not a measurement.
{"material": "Pnma LaCrO₃(110) on R-3m NaRhO₂(0001)", "family": "junctions of semiconductors and insulators", "design": {"substrate": "NaRhO2", "film": "LaCrO3", "fit": 1}, "method": "One abrupt interface between two stoichiometric slabs in vacuum, at 0 K, with the film strained to the substrate. Indices are on the axes of each space group's standard setting. Each crystal was relaxed beforehand in r²SCAN+rVV10 in VASP. The learned potential PET-MAD ranked its faces and endings, and with D3 chose the arrangement, and but for magnetic metals and some other magnets set the film's thinning and inner displacements and each slab's far face, which DFT holds as they are. r²SCAN+rVV10 in our DFT code (PAW, 480 eV, dipole correction) relaxed up to 6 Å on each side of the interface, and the same atoms of each slab alone, for up to three pairs of endings. The values are those of the pair with the highest work of separation less the cost of its two cuts, which is the potential's less what the bare slabs gain in DFT. Band edges are those of the unstrained bulk crystals in HSE06, plus any spin–orbit shift from r²SCAN in VASP, lined up by the atoms' potentials in each slab's middle, and followed to the interface along any field there.", "check_against_measurements": {"summary": "The valence offsets were compared with published measurements on 103 pairs, whatever face was measured, and the conduction offsets on 40, many of them derived from measured gaps. They were 0.91 and 0.93 eV off (root mean square). Half of the valence offsets were within 0.38 eV, but 19 missed by over 1 eV, and the worst by 3.9 eV. Sorted afterwards, those with a face that is said to be made neutral by a partly filled plane, or with a warning of a field, did no better than predicting no change, and those with a gap of over 6 eV were about 1.2 eV off. The work and the dipole are unchecked. About a fifth of the library was added after this comparison: most of its magnets, ordered alloys and semimetals, every crystal of over 24 atoms, and those with Pr, Nd or a noble gas.", "properties": {"valence offset": {"bar": "missed, with a mean error in a change of 0.92 eV, against a bar of 0.35 and 1.76 for predicting no change", "least_change_taken_as_resolved": "0.95 eV"}, "conduction offset": {"bar": "missed, with a mean error in a change of 0.70 eV, against a bar of 0.35 and 1.42 for predicting no change", "least_change_taken_as_resolved": "0.95 eV"}}}, "known_limit": "Our DFT code often warns that a k-mesh, which is shifted off Γ, lacks the crystal's symmetry. For 107 bulk crystals with that warning, the HSE06 gaps were within 0.1 eV of VASP's. Its effect on the slabs is untested.", "warnings": ["HSE06 can miss a magnet's gap by over 1 eV. It makes those of iron(III)'s and chromium(III)'s oxides too wide, and those of manganese(II)'s compounds too narrow.", "Nothing tests how far the two crystals would react in time, or whether this interface could be grown. Other faces, endings or oxygen contents can give very different values."], "caution": "Some of these results are doubtful; see the notes after them.", "substrate": {"formula": "NaRhO2", "space_group": "R-3m", "lattice_lengths_A": [3.111, 3.111, 15.156], "face": "(0001)", "cells_in_the_ending": 2, "outer_planes_before_relaxing": "Na, O₂ at 1.5 Å, Rh₂ at 2.5 Å", "on_the_relaxed_bare_face": "each element's outermost atom lies at a depth of 0.0 Å for Na, 1.3 Å for O and 2.3 Å for Rh", "hse06_gap_eV": 3.25, "r2scan_rvv10_gap_without_spin_orbit_coupling_eV": 1.73, "spin_orbit_coupling_included": true, "bare_ionisation_energy_eV": 2.99, "bare_electron_affinity_eV": -0.26}, "film": {"formula": "LaCrO3", "space_group": "Pnma", "lattice_lengths_A": [5.47, 7.74, 5.513], "face": "(110)", "cells_in_the_ending": 1, "outer_planes_before_relaxing": "LaO, O₂ at 0.3 Å, Cr₂ at 1.4 Å, LaO₃ at 2.4 Å (the cut goes through a plane of LaO₃, and leaves it partly filled, with LaO)", "on_the_relaxed_bare_face": "each element's outermost atom lies at a depth of 0.0 Å for La, 0.0 Å for O and 1.1 Å for Cr", "space_group_note": "The group is that without the spins. The cell was relaxed in a magnetic order of lower symmetry.", "note": "The lattice lengths are the unstrained crystal's, and the bare levels the strained film's.", "hse06_gap_eV": 4.41, "r2scan_rvv10_gap_without_spin_orbit_coupling_eV": 2.45, "spin_orbit_coupling_included": false, "bare_ionisation_energy_eV": 5.66, "bare_electron_affinity_eV": 1.25}, "fit": "1 cell of LaCrO₃(110) on 6 of NaRhO₂(0001), with [001] along [1-100], in 50.3 Å² and 186 atoms; the film is strained by −1.5% and −2.3% in the plane and +1.5% along its normal", "values": {"valence_offset_eV": -1.19, "conduction_offset_eV": -0.03, "work_of_separation_J_per_m2": 1.38, "shortest_distance_across_A": 2.28, "interface_dipole_eV": 1.48, "alignment": "between types I and II, as the two conduction edges are nearly level"}, "standard_errors": {}, "definitions": {"valence_offset_eV": "The film's valence edge less the substrate's.", "conduction_offset_eV": "The film's conduction edge less the substrate's.", "work_of_separation_J_per_m2": "The energy to part the interface into two relaxed slabs, with the film still strained.", "shortest_distance_across_A": "The shortest distance between an atom of the substrate and one of the film.", "interface_dipole_eV": "How far joining raises the film's levels against the substrate's, from where a common vacuum level puts them."}, "search": ["the learned potential PET-MAD, with D3's dispersion, relaxed 48 placings of 3 pairs of endings, and has a work of separation of 1.64 J/m² for this one", "NaRhO₂(0001) is made neutral by a partly filled outer plane, and ends, before relaxing and in 2 cells of its face, in Na, O₂ at 1.5 Å, Rh₂ at 2.5 Å", "LaCrO₃ ends, before relaxing and in one cell of its face, in LaO, O₂ at 0.3 Å, Cr₂ at 1.4 Å, LaO₃ at 2.4 Å (the cut goes through a plane of LaO₃, and leaves it partly filled, with LaO)", "the potential has no spin, and was given Ga in place of Cr"], "other_endings": ["in the same DFT with LaCrO₃ ending in LaO₂, O at 0.3 Å, Cr₂ at 1.2 Å, LaO₃ at 2.2 Å (the cut goes through a plane of La₂O₅, and leaves it partly filled, with LaO₂), which ranks 0.05 J/m² behind: valence offset −0.87 eV, conduction offset +0.29 eV, dipole +1.91 eV and work of separation 1.28 J/m², with a bare ionisation energy of 5.76 eV for LaCrO₃ and O–Na nearest across (its joined cell's furthest atom, of La, moved 0.84 Å; less sure, for states deep in a bare slab's gap and an unsettled relaxation)", "in the same DFT with LaCrO₃ ending in LaO₂, O at 0.4 Å, Cr₂ at 1.2 Å, LaO₃ at 2.2 Å (the cut goes through a plane of La₂O₅, and leaves it partly filled, with LaO₂), which ranks 0.10 J/m² behind: valence offset −1.18 eV, conduction offset −0.02 eV, dipole +1.59 eV and work of separation 1.29 J/m², with a bare ionisation energy of 5.76 eV for LaCrO₃ and O–Na nearest across (its joined cell's furthest atom, of O, moved 0.57 Å; less sure, for states deep in a bare slab's gap)"], "bonding": "shortest distance across 2.28 Å (O–Na, the film's atom first); contacts within 1.17 times their covalent radii and 0.7 Å of both atoms' shortest: O–Na 9.9 per nm² at 2.28–2.49 Å, La–O 6.0 per nm² at 2.52–2.64 Å, Cr–Na 2.0 per nm² at 2.76 Å", "magnetism": ["bulk LaCrO₃ is antiferromagnetic, with 2.7 µB on Cr, which came lowest from 4 collinear starts in VASP's r²SCAN before it was relaxed, by 28 meV for each magnetic atom; longer and non-collinear orders weren't tried, and the real crystal's may differ", "in our DFT code's spheres, which differ from VASP's, its magnetic atoms nearest the interface have 2.1 to 2.2 µB on Cr, against 2.1 to 2.2 µB on Cr at the bare face; inside the slab they have 2.3 µB on Cr", "LaCrO₃'s cells are counted as magnetic ones, and its slab's moments needn't cancel", "LaCrO₃'s edges leave out spin–orbit coupling", "with spins started as in the bulk, the joined cell has −6.0 µB, and its parts −6.0"], "moments_of_the_structures_atoms_bohr_magnetons": [-0.0, 0.01, 0.0, 0.01, 0.01, 0.0, 0.0, -0.0, -0.0, -0.0, -0.0, 0.0, 0.0, 0.0, 0.0, -0.0, -0.0, 0.0, 0.0, 0.0, 0.0, -0.0, -0.0, -0.0, -0.0, 0.0, -0.0, 0.0, 0.0, -0.0, 0.0, -0.0, -0.0, 0.01, 0.0, 0.01, 0.01, 0.0, 0.0, -0.0, -0.0, -0.0, -0.0, 0.0, 0.0, 0.0, 0.0, -0.0, -0.0, 0.0, 0.0, 0.0, 0.0, 0.0, 0.0, -0.0, -0.0, 0.0, -0.0, 0.0, 0.0, 0.0, 0.0, -0.0, -0.0, 0.01, 0.0, 0.01, 0.01, 0.0, 0.0, -0.0, -0.0, -0.0, -0.0, 0.0, 0.0, 0.0, 0.0, -0.0, -0.0, 0.0, 0.0, 0.0, 0.0, -0.0, 0.0, -0.0, -0.0, 0.0, 0.0, -0.0, -0.0, 0.0, 0.0, -0.0, -0.02, -0.02, -0.05, -0.03, -2.07, -2.16, 0.01, -0.01, -0.05, -0.02, -0.01, -0.01, -0.01, 0.03, 2.22, 2.25, 0.0, -0.0, -0.01, 0.0, 0.0, -0.02, -0.0, 0.01, -2.28, -2.26, -0.0, -0.0, -0.0, -0.0, 0.0, 0.0, -0.0, 0.0, 2.28, 2.28, 0.01, -0.0, -0.0, 0.0, -0.0, 0.0, 0.0, -0.0, -2.28, -2.28, -0.0, 0.0, 0.0, -0.0, 0.0, -0.0, -0.0, 0.01, 2.28, 2.28, 0.01, -0.0, -0.0, 0.0, -0.0, -0.0, -0.0, -0.0, -2.28, -2.28, 0.0, 0.0, -0.01, -0.0, -0.0, -0.01, -0.0, 0.0, 2.25, 2.26, 0.0, -0.01, -0.02, -0.02, -0.01, -0.03, -0.01, -0.01, -2.12, -2.16, -0.02, -0.03, -0.01, -0.01], "structure": {"cell_A": [[-4.666, -2.694, 0.0], [4.666, -8.082, 0.0], [0.0, 0.0, 56.0]], "symbols": "Na O O Rh Rh O O Na Na O O Rh Rh O O Na Na O O Rh Rh O O Na Na O O Rh Rh O O Na Na O O Rh Rh O O Na Na O O Rh Rh O O Na Na O O Rh Rh O O Na Na O O Rh Rh O O Na Na O O Rh Rh O O Na Na O O Rh Rh O O Na Na O O Rh Rh O O Na Na O O Rh Rh O O Na O La O O Cr Cr O La O O O O La O Cr Cr O La O O O O La O Cr Cr O La O O O O La O Cr Cr O La O O O O La O Cr Cr O La O O O O La O Cr Cr O La O O O O La O Cr Cr O La O O O O La O Cr Cr O La O O O O La O Cr Cr O O La O", "substrate_atoms": 96, "positions_from_the_learned_potential_A": [[-1.58, -4.51, 7.21], [-3.1, -5.38, 8.55], [-0.01, -5.4, 8.49], [0.01, -3.59, 9.52], [-1.56, -6.29, 9.57], [-1.54, -4.48, 10.59], [1.54, -4.5, 10.57], [0.0, -5.39, 12.06], [-3.11, -5.39, 12.06], [-1.56, -6.29, 13.55], [0.0, -3.59, 13.55], [1.56, -4.49, 14.58], [-1.56, -4.49, 14.58], [-0.0, -5.39, 15.61], [1.56, -2.69, 15.61], [0.0, -3.59, 17.1], [-1.56, -6.29, 17.1], [-1.56, -4.49, 18.6], [1.56, -4.49, 18.6], [-3.11, -5.39, 19.63], [0.0, -5.39, 19.63], [-0.0, -3.59, 20.66], [-1.56, -6.29, 20.66], [1.54, -4.51, 22.15], [-1.54, -4.5, 22.14], [-0.02, -5.42, 23.66], [-3.08, -5.43, 23.59], [-1.59, -6.28, 24.7], [0.01, -3.57, 24.66], [1.55, -4.52, 25.77], [-1.6, -4.43, 25.61], [-0.2, -5.15, 27.12], [-3.14, -1.81, 7.21], [-4.66, -2.69, 8.55], [-1.57, -2.7, 8.49], [3.12, -8.97, 9.52], [-3.12, -3.59, 9.57], [1.57, -9.87, 10.59], [-0.02, -1.8, 10.57], [-1.55, -2.7, 12.06], [-4.66, -2.69, 12.06], [-3.11, -3.59, 13.55], [-1.56, -0.9, 13.55], [0.0, -1.8, 14.58], [-3.11, -1.8, 14.58], [-1.56, -2.69, 15.61], [-0.0, -0.0, 15.61], [-1.56, -0.9, 17.1], [-3.11, -3.59, 17.1], [-3.11, -1.8, 18.6], [0.0, -1.8, 18.6], [-4.67, -2.69, 19.63], [-1.56, -2.69, 19.63], [-1.56, -0.9, 20.66], [-3.11, -3.59, 20.66], [0.02, -1.79, 22.12], [1.57, -9.86, 22.13], [-1.49, -2.66, 23.58], [-0.01, -10.73, 23.57], [-3.1, -3.59, 24.54], [-1.52, -0.9, 24.63], [0.05, -1.76, 25.61], [-3.08, -1.86, 25.57], [-3.24, -3.45, 27.27], [-0.02, -7.2, 7.21], [-1.55, -8.08, 8.55], [1.54, -8.09, 8.49], [1.56, -6.28, 9.52], [-0.01, -8.98, 9.57], [0.01, -7.18, 10.59], [3.1, -7.19, 10.57], [1.56, -8.08, 12.06], [-1.55, -8.08, 12.06], [0.0, -8.98, 13.55], [1.56, -6.29, 13.55], [3.11, -7.18, 14.58], [0.0, -7.18, 14.58], [1.56, -8.08, 15.61], [3.11, -5.39, 15.61], [1.56, -6.29, 17.1], [0.0, -8.98, 17.1], [0.0, -7.18, 18.6], [3.11, -7.18, 18.6], [-1.56, -8.08, 19.63], [1.56, -8.08, 19.63], [1.56, -6.29, 20.66], [0.0, -8.98, 20.66], [3.09, -7.18, 22.14], [-0.02, -7.19, 22.16], [1.53, -8.07, 23.64], [3.07, -5.4, 23.68], [-0.01, -9.0, 24.67], [1.53, -6.3, 24.71], [3.11, -7.16, 25.74], [-0.06, -7.21, 25.78], [1.69, -8.34, 26.98], [1.21, -3.75, 48.49], [-1.67, -7.85, 48.68], [0.21, -6.55, 48.79], [3.24, -7.54, 48.68], [4.52, -7.96, 47.51], [0.09, -5.1, 47.67], [1.62, -5.57, 46.63], [1.56, -7.91, 46.65], [-3.12, -2.88, 46.92], [-0.63, -3.91, 46.4], [-0.45, -9.11, 46.43], [-0.98, -1.07, 46.34], [1.46, -2.62, 46.43], [-1.04, -6.47, 46.38], [-1.71, -2.61, 45.49], [3.02, -5.28, 45.33], [2.23, -6.87, 44.5], [4.5, -7.99, 44.26], [-2.35, -4.07, 44.34], [1.88, -4.1, 44.27], [1.9, -9.51, 44.3], [-0.23, -2.38, 44.15], [-0.16, -5.33, 44.23], [-0.31, -7.87, 43.95], [1.42, -2.6, 43.12], [1.42, -7.99, 43.12], [3.17, -8.03, 42.28], [-1.69, -2.52, 42.09], [-1.64, -5.58, 42.07], [0.92, -6.46, 42.01], [-3.72, -3.81, 41.94], [0.42, -3.76, 41.92], [3.04, -5.32, 41.89], [0.7, -9.15, 41.7], [-0.14, -5.29, 40.85], [4.53, -7.99, 40.85], [-0.99, -1.44, 40.01], [1.35, -2.57, 39.82], [-0.7, -6.82, 39.79], [3.44, -6.78, 39.76], [-1.2, -4.13, 39.69], [1.36, -5.01, 39.64], [1.41, -8.06, 39.62], [-3.45, -2.55, 39.42], [2.97, -5.29, 38.59], [-1.7, -2.6, 38.59], [0.06, -2.64, 37.75], [-0.14, -5.22, 37.55], [-0.08, -8.27, 37.53], [2.48, -9.15, 37.48], [-2.17, -6.5, 37.41], [1.97, -6.46, 37.38], [4.59, -8.02, 37.35], [-2.41, -3.76, 37.16], [1.41, -7.99, 36.32], [1.41, -2.6, 36.32], [0.57, -4.13, 35.47], [2.9, -5.26, 35.28], [0.85, -9.52, 35.26], [0.33, -1.39, 35.22], [0.35, -6.82, 35.16], [2.91, -7.7, 35.11], [-1.7, -2.67, 35.09], [-1.9, -5.25, 34.89], [4.53, -7.97, 34.02], [-0.15, -5.31, 34.03], [1.61, -5.35, 33.27], [1.42, -7.98, 33.03], [-3.13, -2.77, 33.06], [-0.66, -3.8, 32.82], [-0.63, -9.22, 32.8], [-0.95, -1.14, 32.74], [1.4, -2.57, 32.94], [-0.87, -6.48, 32.64], [-1.72, -2.57, 31.65], [2.84, -5.3, 31.78], [2.0, -6.85, 30.99], [4.4, -7.89, 30.66], [-2.47, -4.09, 30.79], [1.59, -4.06, 30.92], [1.8, -9.36, 30.81], [-0.36, -2.25, 30.05], [-0.31, -5.4, 30.6], [-0.64, -7.78, 30.28], [1.39, -2.68, 29.7], [1.1, -8.02, 29.64], [-2.04, -5.68, 28.43], [1.22, -6.6, 28.41], [-1.52, -8.06, 27.63], [0.34, -9.45, 28.49]], "relaxed_positions_A": [[-1.58, -4.51, 7.21], [-3.1, -5.38, 8.55], [-0.01, -5.4, 8.49], [0.01, -3.59, 9.52], [-1.56, -6.29, 9.57], [-1.54, -4.48, 10.59], [1.54, -4.5, 10.57], [0.0, -5.39, 12.06], [-3.11, -5.39, 12.06], [-1.56, -6.29, 13.55], [0.0, -3.59, 13.55], [1.56, -4.49, 14.58], [-1.56, -4.49, 14.58], [0.0, -5.39, 15.61], [1.56, -2.69, 15.61], [0.0, -3.59, 17.1], [-1.56, -6.29, 17.1], [-1.56, -4.49, 18.6], [1.56, -4.49, 18.6], [-3.11, -5.39, 19.63], [0.0, -5.39, 19.63], [0.0, -3.59, 20.66], [-1.56, -6.29, 20.66], [1.54, -4.5, 22.16], [-1.54, -4.49, 22.15], [-0.01, -5.4, 23.7], [-3.09, -5.42, 23.64], [-1.58, -6.27, 24.73], [0.0, -3.56, 24.69], [1.55, -4.49, 25.79], [-1.6, -4.42, 25.64], [-0.17, -5.16, 27.1], [-3.14, -1.81, 7.21], [-4.66, -2.69, 8.55], [-1.57, -2.7, 8.49], [3.12, -8.97, 9.52], [-3.12, -3.59, 9.57], [1.57, -9.87, 10.59], [-0.02, -1.8, 10.57], [-1.55, -2.7, 12.06], [-4.66, -2.69, 12.06], [-3.11, -3.59, 13.55], [-1.56, -0.9, 13.55], [0.0, -1.8, 14.58], [-3.11, -1.8, 14.58], [-1.56, -2.69, 15.61], [0.0, 0.0, 15.61], [-1.56, -0.9, 17.1], [-3.11, -3.59, 17.1], [-3.11, -1.8, 18.6], [0.0, -1.8, 18.6], [-4.67, -2.69, 19.63], [-1.56, -2.69, 19.63], [-1.56, -0.9, 20.66], [-3.11, -3.59, 20.66], [0.02, -1.78, 22.13], [1.57, -9.86, 22.14], [-1.5, -2.66, 23.6], [-0.01, -10.72, 23.61], [-3.1, -3.58, 24.58], [-1.53, -0.89, 24.65], [0.04, -1.75, 25.63], [-3.08, -1.83, 25.59], [-3.36, -3.29, 27.25], [-0.02, -7.2, 7.21], [-1.55, -8.08, 8.55], [1.54, -8.09, 8.49], [1.56, -6.28, 9.52], [-0.01, -8.98, 9.57], [0.01, -7.18, 10.59], [3.1, -7.19, 10.57], [1.56, -8.08, 12.06], [-1.55, -8.08, 12.06], [0.0, -8.98, 13.55], [1.56, -6.29, 13.55], [3.11, -7.18, 14.58], [0.0, -7.18, 14.58], [1.56, -8.08, 15.61], [3.11, -5.39, 15.61], [1.56, -6.29, 17.1], [0.0, -8.98, 17.1], [0.0, -7.18, 18.6], [3.11, -7.18, 18.6], [-1.56, -8.08, 19.63], [1.56, -8.08, 19.63], [1.56, -6.29, 20.66], [0.0, -8.98, 20.66], [3.09, -7.17, 22.15], [-0.02, -7.18, 22.17], [1.53, -8.05, 23.67], [3.07, -5.39, 23.72], [-0.0, -8.98, 24.69], [1.54, -6.28, 24.74], [3.12, -7.16, 25.75], [-0.04, -7.2, 25.79], [1.67, -8.29, 26.97], [1.17, -3.77, 48.5], [-1.71, -7.88, 48.69], [0.16, -6.57, 48.81], [3.19, -7.56, 48.7], [4.47, -7.98, 47.52], [0.05, -5.12, 47.68], [1.57, -5.59, 46.65], [1.52, -7.93, 46.67], [-3.16, -2.9, 46.94], [-0.67, -3.93, 46.42], [-0.49, -9.13, 46.45], [-1.02, -1.09, 46.36], [1.41, -2.64, 46.44], [-1.09, -6.49, 46.4], [-1.75, -2.63, 45.5], [2.97, -5.3, 45.35], [2.19, -6.89, 44.52], [4.45, -8.01, 44.28], [-2.39, -4.1, 44.36], [1.84, -4.12, 44.28], [1.85, -9.54, 44.32], [-0.27, -2.4, 44.17], [-0.2, -5.35, 44.25], [-0.36, -7.89, 43.97], [1.37, -2.62, 43.14], [1.37, -8.01, 43.14], [3.13, -8.06, 42.3], [-1.73, -2.54, 42.1], [-1.68, -5.6, 42.08], [0.88, -6.48, 42.03], [-3.77, -3.83, 41.96], [0.37, -3.78, 41.93], [2.99, -5.34, 41.9], [0.66, -9.17, 41.71], [-0.18, -5.32, 40.87], [4.48, -8.01, 40.87], [-1.03, -1.46, 40.03], [1.3, -2.59, 39.84], [-0.74, -6.85, 39.81], [3.4, -6.8, 39.78], [-1.25, -4.15, 39.71], [1.31, -5.03, 39.66], [1.37, -8.08, 39.64], [-3.5, -2.58, 39.44], [2.93, -5.31, 38.6], [-1.74, -2.62, 38.6], [0.01, -2.67, 37.76], [-0.18, -5.24, 37.57], [-0.13, -8.29, 37.55], [2.43, -9.18, 37.49], [-2.21, -6.52, 37.42], [1.93, -6.48, 37.4], [4.55, -8.04, 37.37], [-2.45, -3.78, 37.18], [1.37, -8.01, 36.33], [1.37, -2.62, 36.33], [0.52, -4.15, 35.49], [2.86, -5.28, 35.3], [0.81, -9.54, 35.27], [0.29, -1.41, 35.24], [0.31, -6.84, 35.17], [2.87, -7.72, 35.12], [-1.75, -2.69, 35.1], [-1.94, -5.27, 34.9], [4.49, -8.0, 34.06], [-0.19, -5.32, 34.05], [1.58, -5.37, 33.27], [1.39, -7.98, 33.04], [-3.18, -2.86, 33.07], [-0.69, -3.83, 32.87], [-0.66, -9.23, 32.84], [-1.06, -1.14, 32.84], [1.36, -2.62, 32.91], [-0.89, -6.49, 32.64], [-1.74, -2.59, 31.73], [2.86, -5.32, 31.81], [2.02, -6.86, 30.98], [4.43, -7.94, 30.73], [-2.51, -4.1, 30.76], [1.65, -4.08, 30.87], [1.76, -9.4, 30.88], [-0.33, -2.31, 30.37], [-0.29, -5.42, 30.57], [-0.57, -7.84, 30.32], [1.44, -2.69, 29.69], [1.15, -8.04, 29.67], [-1.83, -5.74, 28.56], [1.21, -6.56, 28.45], [-1.48, -8.08, 27.66], [0.35, -9.46, 28.52]], "largest_force_eV_per_A": 0.056}, "notes_on_the_results": {"warnings": ["Alone, the slab of NaRhO₂ has states deep in its gap, as a face that isn't fully reconstructed does. Its bare levels, the dipole and the work may therefore be far from a real surface's, and so may the line-up where the crystals hardly bond.", "Alone, the slab of LaCrO₃ has states deep in its gap, as a face that isn't fully reconstructed does. Its bare levels, the dipole and the work may therefore be far from a real surface's, and so may the line-up where the crystals hardly bond.", "The joined cell has rearranged, moving an atom of Na in NaRhO₂ by 1.9 Å, and another search could end elsewhere."]}, "run_times": ["structure search with the learned potential PET-MAD and D3 (186 atoms): 620 s on 16 vCPUs (AMD EPYC).", "r²SCAN+rVV10 potentials and edges of a bulk crystal in our DFT code, 2 runs (4 to 20 atoms): 4 to 41 s each on 16 vCPUs (AMD EPYC, Intel Xeon).", "HSE06 band edges of a bulk crystal in our DFT code, 2 runs (4 to 20 atoms): 7 to 23 s each on 16 vCPUs (AMD EPYC).", "r²SCAN+rVV10 relaxation of a slab in our DFT code, 2 runs (186 atoms): 6,354 to 9,268 s each on 60 vCPUs (Intel Xeon).", "r²SCAN+rVV10 relaxation of a slab in our DFT code, 8 runs (96 to 186 atoms): 333 to 23,133 s each on 16 vCPUs (AMD EPYC, Intel Xeon).", "r²SCAN+rVV10 single point of a slab in our DFT code, 4 runs (96 to 186 atoms): 116 to 6,510 s each on 16 vCPUs (AMD EPYC, Intel Xeon).", "r²SCAN+rVV10 relaxation of a slab in our DFT code, 3 runs (90 atoms): 557 to 689 s each on 16 vCPUs (Intel Xeon).", "r²SCAN+rVV10 single point of a slab in our DFT code, 3 runs (90 atoms): 149 to 208 s each on 16 vCPUs (Intel Xeon)."]}